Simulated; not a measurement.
{"property": "how strain changes a point defect's energies", "host": "wurtzite AlN", "formula": "AlN", "defect": "Ge on a site of Al paired with a vacancy of N", "symbol": "Ge_Al–v_N", "method": "Plane-wave PAW DFT, in a supercell of 300 sites with one k-point at Γ, Gaussian smearing of 0.01 eV and no symmetry, at 0 K and without vibrations, dispersion or spin–orbit coupling. Each charge starts from its own lowest site, structure and spin, which a search of many sites, rebonded shapes and random moves had found in r²SCAN and HSE06, without strain and with an older build. HSE06 relaxed the atoms to 0.005 eV/Å without strain, and to 0.01 at each strain of the series. DD-r²SCAN and r²SCAN each moved the atoms again, without strain. Each method has its own lattice and elastic constants, and its cutoff's middle is 510 eV in HSE06, 570 eV in DD-r²SCAN and 570 eV in r²SCAN. DD-r²SCAN is a dielectric-dependent global hybrid on r²SCAN, whose 23.6% of exact exchange is the inverse of r²SCAN's optical permittivity. G₀W₀ gives only the slope of the host's gap, on r²SCAN's orbitals and lattice and among 6×6×2 k-points, and warned that its gap or screening isn't converged. Each relaxed cell was searched for lower electronic states, with an open shell's net spin held. A strained one starts from the unstrained structure and magnetic order, so another form may come lower under strain. Dipoles come from the stress less the perfect supercell's, averaged over the defect's own symmetry. Charged formation energies have Kumagai and Oba's correction, with r²SCAN's static permittivity and its slope in the strain. Their dipoles take the band edge's own slope, in place of the program's estimated offset.", "known_error": "Against measurements, and as a share of their mean size, HSE06 missed the volumes of 12 dopants in Si, Ge, GaAs and diamond by 20% on average, the pressure shifts of 16 levels in Si, Ge, GaAs and InP by 19%, and the traceless dipoles of 6 defects in Si and diamond by 26%, with every clear sign right. Most of those levels' shifts are largely the band's own. No other host was checked, and so no oxide or nitride.", "definitions": "Strain and stress are positive in tension. The conventional cell's a lies along x and its b in the plane of x and y, and tensors are listed as xx, yy, zz, yz, xz and xy. The elastic dipole is minus the formation energy's slope in the strain, with the atoms' chemical potentials fixed. The relaxation volume is that energy's slope in the pressure, where 1 Å³ is 6.24 meV/GPa. It's the crystal's change of volume at a fixed number of sites. An atom's listed neighbours are only its nearest, and may leave out bonds that are over about a tenth longer. So these volumes and the series leave out the new site that a vacancy's atom may take elsewhere, which its formation volume and enthalpy would include. A charged defect's values depend on where its electrons go, and have the Fermi level tied to the valence band's top unless they name the conduction band. Where a strain splits either edge, dipoles and slopes take its mean, while the series takes the highest valence state and the lowest conduction one. Under biaxial strain the crystal is a film on the named plane with a free face, and under uniaxial stress a bar along the named direction with free sides, both by linear elasticity. Slopes are for the printed orientation under each equivalent plane or direction. The series takes at each sign the one that lowers the energy most, as if the defect could turn. Each charge is oriented and turned by itself, so the difference of two charges' printed slopes needn't be a level's. The values hold only for the printed form and its copies under the host's symmetry. Any form on an unlike site or along an unlike bond (basal instead of along c, or the reverse) wasn't strained, though it can lie close in energy and have slopes of the other sign.", "notes": ["By the search it can also take the charge -4, -3, -2 and +3, at which it wasn't strained."], "host_crystal": {"space_group": "P6_3mc", "a_b_c_Å": {"HSE06": [3.105, 3.105, 4.968], "DD-r²SCAN": [3.094, 3.094, 4.951], "r²SCAN": [3.107, 3.107, 4.979]}, "volume_per_atom_Å3": {"HSE06": 10.37, "DD-r²SCAN": 10.26, "r²SCAN": 10.41}, "bulk_modulus_GPa": {"HSE06": 212, "DD-r²SCAN": 220, "r²SCAN": 210}, "elastic_constants_in_HSE06_GPa": {"C11": 406, "C12": 140, "C13": 110, "C33": 381, "C44": 123, "C66": 133}, "band_gap_eV": {"HSE06": 5.62, "DD-r²SCAN": 6.79, "r²SCAN": 4.91}, "gap_under_pressure_meV_per_GPa": {"HSE06": 43.7, "DD-r²SCAN": 43.8, "r²SCAN": 42.1, "G₀W₀": 47.5}, "dipole_to_add_per_unit_charge_for_the_conduction_band_in_HSE06_eV": [12.2, 12.2, 4.4, 0.0, 0.0, 0.0]}, "states": [{"charge": 2, "net_spin_μB": 0, "structure_in_HSE06": {"point_group_within_0.1_Å": "m", "in_words": "One Ge has 3 N at 1.91 to 1.92 Å, and lies 0.16 Å from a site of Al, which in the perfect crystal has 4 neighbours at a mean 1.89 Å. A site of N, which in the perfect crystal has 4 neighbours at a mean 1.89 Å, is empty, with 1 Ge at 1.73 Å, 2 Al at 2.05 Å and 1 Al at 2.33 Å from its middle. The host's other largest moves are Al by 0.44 Å.", "nearest_atoms_Å": ["Ge -0.71 0.41 0.28", "N -2.34 -0.40 -0.28", "N -0.82 2.23 -0.28", "N -0.83 0.48 2.19", "Al 2.38 0.58 0.37", "Al 0.69 -2.35 0.37", "Al 0.70 -0.40 -2.61"]}, "Bader_charges_and_volumes_in_HSE06": "Ge +0.99 e and 17.0 Å³; the perfect host's Al +2.48 e and 3.7 Å³; the perfect host's N -2.48 e and 17.0 Å³", "elastic_dipole_eV": {"HSE06": [-5.1, -4.0, 14.3, -0.3, 0.5, 1.0], "DD-r²SCAN": [-5.3, -4.1, 14.5, -0.3, 0.4, 1.1], "r²SCAN": [-4.6, -3.5, 15.1, -0.3, 0.5, 1.0]}, "relaxation_volume_Å3": {"HSE06": 1.9, "DD-r²SCAN": 1.9, "r²SCAN": 2.4}, "relaxation_volume_with_the_Fermi_level_at_the_conduction_band_Å3": {"HSE06": 15.9, "DD-r²SCAN": 15.9, "r²SCAN": 15.9}, "slopes_of_the_formation_energy": {"meV_per_%_of_biaxial_strain": {"(0 0 1)": {"HSE06": 174, "DD-r²SCAN": 175, "r²SCAN": 165}}, "meV_per_%_of_strain_under_uniaxial_stress": {"[1 0 0], [0 1 0]": {"HSE06": 69, "DD-r²SCAN": 70, "r²SCAN": 66}, "[1 1 0]": {"HSE06": 47, "DD-r²SCAN": 47, "r²SCAN": 44}}}}, {"charge": 1, "net_spin_μB": 1, "structure_in_HSE06": {"point_group_within_0.04_Å": "m", "in_words": "One Ge has 3 N at 1.92 to 1.93 Å, and lies on a site of Al, which in the perfect crystal has 4 neighbours at a mean 1.89 Å. A site of N, which in the perfect crystal has 4 neighbours at a mean 1.89 Å, is empty, with 1 Ge at 1.83 Å and 3 Al at 1.90 to 1.98 Å from its middle. The largest moments, in μB, are 0.21 on Ge, 0.13 on Al, 0.13 on Al and 0.10 on Al.", "nearest_atoms_Å": ["Ge -0.75 0.43 0.30", "Al 2.35 0.43 0.27", "Al 0.80 -2.25 0.27", "N -0.83 2.26 -0.29", "N -0.84 0.48 2.23", "N -2.37 -0.41 -0.29", "Al 0.80 -0.46 -2.28"]}, "Bader_charges_and_volumes_in_HSE06": "Ge +1.13 e and 14.3 Å³", "elastic_dipole_eV": {"HSE06": [0.0, -3.4, 6.0, 1.4, -2.4, -3.0], "DD-r²SCAN": [0.0, -3.6, 6.0, 1.4, -2.5, -3.1], "r²SCAN": [0.4, -3.0, 6.5, 1.3, -2.3, -2.9]}, "relaxation_volume_Å3": {"HSE06": 0.9, "DD-r²SCAN": 0.8, "r²SCAN": 1.2}, "relaxation_volume_with_the_Fermi_level_at_the_conduction_band_Å3": {"HSE06": 7.9, "DD-r²SCAN": 7.9, "r²SCAN": 8.0}, "slopes_of_the_formation_energy": {"meV_per_%_of_biaxial_strain": {"(0 0 1)": {"HSE06": 69, "DD-r²SCAN": 70, "r²SCAN": 62}}, "meV_per_%_of_strain_under_uniaxial_stress": {"[1 0 0], [0 1 0]": {"HSE06": 2, "DD-r²SCAN": 2, "r²SCAN": 0}, "[1 1 0]": {"HSE06": 69, "DD-r²SCAN": 71, "r²SCAN": 66}}}}, {"charge": 0, "net_spin_μB": 0, "structure_in_HSE06": {"point_group_within_0.1_Å": "3m", "in_words": "One Ge has 3 N at 1.96 Å, and lies on a site of Al, which in the perfect crystal has 4 neighbours at a mean 1.89 Å. A site of N, which in the perfect crystal has 4 neighbours at a mean 1.89 Å, is empty, with 3 Al at 1.83 to 1.84 Å and 1 Ge at 1.84 Å from its middle.", "nearest_atoms_Å": ["Ge 0.00 0.00 -0.92", "Al 1.47 -0.85 1.61", "Al -1.48 -0.85 1.61", "Al 0.00 1.70 1.61", "N 1.57 -0.91 -1.66", "N -1.57 -0.91 -1.66", "N 0.00 1.81 -1.66"]}, "elastic_dipole_eV": {"HSE06": [-5.1, -5.1, 14.1, 0.0, 0.0, 0.0], "DD-r²SCAN": [-5.4, -5.4, 14.3, 0.0, 0.0, 0.0], "r²SCAN": [-4.6, -4.6, 14.0, 0.0, 0.0, 0.0]}, "relaxation_volume_Å3": {"HSE06": 1.6, "DD-r²SCAN": 1.5, "r²SCAN": 1.8}, "slopes_of_the_formation_energy": {"meV_per_%_of_biaxial_strain": {"(0 0 1)": {"HSE06": 184, "DD-r²SCAN": 188, "r²SCAN": 170}}, "meV_per_%_of_strain_under_uniaxial_stress": {"[1 0 0], [1 1 0], [0 1 0]": {"HSE06": 65, "DD-r²SCAN": 67, "r²SCAN": 60}}}}], "levels": [{"transition": "(+2/+1)", "above_the_valence_band_eV": {"HSE06": 2.99, "DD-r²SCAN": 3.47, "r²SCAN": 2.35}, "growth_of_its_distance_from_the_valence_band_meV_per_GPa": {"HSE06": -6, "DD-r²SCAN": -6, "r²SCAN": -7}, "growth_of_its_distance_from_the_conduction_band_meV_per_GPa": {"HSE06": 50, "DD-r²SCAN": 50, "r²SCAN": 49}}, {"transition": "(+1/0)", "notes": ["These charges' lowest forms are different centres, on unlike sites, along unlike axes or with their parts exchanged. So this level and its shifts hold only if the defect can move from one to the other."], "above_the_valence_band_eV": {"HSE06": 3.43, "DD-r²SCAN": 4.07, "r²SCAN": 2.91}, "growth_of_its_distance_from_the_valence_band_meV_per_GPa": {"HSE06": 4, "DD-r²SCAN": 4, "r²SCAN": 4}, "growth_of_its_distance_from_the_conduction_band_meV_per_GPa": {"HSE06": 39, "DD-r²SCAN": 40, "r²SCAN": 39}}], "agreement_of_the_methods": "Each of the defect's volumes and slopes has 3 methods. Of the 16 that aren't close to zero, they agree on every sign, and their range is a median 9% of the largest size. They agree on the order of the charges' volumes.", "series_in_HSE06": {"hydrostatic_pressure": {"volume_change_%": [-1.5, 0.0, 1.5], "pressure_GPa": [3.27, 0.0, -3.08], "band_gap_eV": [5.761, 5.623, 5.485], "charge_+2": {"change_in_formation_energy_meV": [34, 0, -43], "the_same_at_the_conduction_band_meV": [311, 0, -318], "mean_distance_from_Ge_to_its_3_nearest_N_Å": [1.902, 1.912, 1.922], "mean_distance_from_an_empty_site_of_N_to_its_neighbours_Å": [2.016, 2.041, 2.066]}, "charge_+1": {"change_in_formation_energy_meV": [14, 0, -23], "the_same_at_the_conduction_band_meV": [152, 0, -161], "mean_distance_from_Ge_to_its_3_nearest_N_Å": [1.915, 1.926, 1.937], "mean_distance_from_an_empty_site_of_N_to_its_neighbours_Å": [1.884, 1.905, 1.926]}, "charge_0": {"change_in_formation_energy_meV": [26, 0, -37], "mean_distance_from_Ge_to_its_3_nearest_N_Å": [1.947, 1.959, 1.972], "mean_distance_from_an_empty_site_of_N_to_its_neighbours_Å": [1.817, 1.836, 1.854]}, "(+2/+1)_above_the_valence_band_eV": [2.967, 2.987, 3.008], "(+1/0)_between_different_centres_above_the_valence_band_eV": [3.444, 3.432, 3.418]}, "biaxial_strain_on_(0 0 1)": {"strain_%": [-2.0, -1.0, 0.0, 1.0, 2.0], "stress_GPa": [-10.51, -5.05, 0.0, 4.65, 8.92], "volume_change_per_unit_strain": 1.42, "band_gap_eV": [6.014, 5.84, 5.623, 5.405, 5.189], "rise_of_the_valence_top_beyond_its_mean_slope_meV": [28, -2, 0, -4, -15], "charge_+2": {"change_in_formation_energy_meV": [-341, -189, 0, 148, 258], "the_same_at_the_conduction_band_meV": [442, 245, 0, -287, -609], "mean_distance_from_Ge_to_its_3_nearest_N_Å": [1.893, 1.902, 1.912, 1.923, 1.933], "mean_distance_from_an_empty_site_of_N_to_its_neighbours_Å": [1.991, 2.015, 2.041, 2.07, 2.1]}, "charge_+1": {"change_in_formation_energy_meV": [-174, -86, 0, 52, 76], "the_same_at_the_conduction_band_meV": [217, 132, 0, -165, -357], "mean_distance_from_Ge_to_its_3_nearest_N_Å": [1.907, 1.916, 1.926, 1.936, 1.946], "mean_distance_from_an_empty_site_of_N_to_its_neighbours_Å": [1.869, 1.886, 1.905, 1.924, 1.944]}, "charge_0": {"change_in_formation_energy_meV": [-431, -200, 0, 168, 301], "mean_distance_from_Ge_to_its_3_nearest_N_Å": [1.93, 1.944, 1.959, 1.976, 1.996], "mean_distance_from_an_empty_site_of_N_to_its_neighbours_Å": [1.802, 1.818, 1.836, 1.855, 1.877]}, "(+2/+1)_above_the_valence_band_eV": [3.154, 3.091, 2.987, 2.891, 2.806], "(+1/0)_between_different_centres_above_the_valence_band_eV": [3.175, 3.317, 3.432, 3.547, 3.656]}, "uniaxial_stress_along_[1 0 0]_unless_another_is_named": {"strain_%": [-1.0, 0.0, 1.0], "stress_GPa": [-3.53, 0.0, 3.35], "volume_change_per_unit_strain": 0.51, "band_gap_eV": [5.698, 5.623, 5.544], "charge_+2": {"direction": ["[1 0 0]", null, "[1 1 0]"], "change_in_formation_energy_meV": [-74, 0, 41], "the_same_at_the_conduction_band_meV": [77, 0, -116], "mean_distance_from_Ge_to_its_3_nearest_N_Å": [1.909, 1.912, 1.917], "mean_distance_from_an_empty_site_of_N_to_its_neighbours_Å": [2.032, 2.041, 2.05]}, "charge_+1": {"direction": ["[1 1 0]", null, "[1 0 0]"], "change_in_formation_energy_meV": [-73, 0, -6], "the_same_at_the_conduction_band_meV": [2, 0, -85], "mean_distance_from_Ge_to_its_3_nearest_N_Å": [1.921, 1.926, 1.929], "mean_distance_from_an_empty_site_of_N_to_its_neighbours_Å": [1.898, 1.905, 1.912]}, "charge_0": {"change_in_formation_energy_meV": [-70, 0, 61], "mean_distance_from_Ge_to_its_3_nearest_N_Å": [1.954, 1.959, 1.965], "mean_distance_from_an_empty_site_of_N_to_its_neighbours_Å": [1.829, 1.836, 1.843]}, "(+2/+1)_above_the_valence_band_eV": [2.988, 2.987, 2.94], "(+1/0)_between_different_centres_above_the_valence_band_eV": [3.435, 3.432, 3.499]}}, "run_times": ["HSE06 relaxation and search for lower states of the perfect supercell, in the DFT code (300 atoms): 30 s on one H100.", "HSE06 relaxation and search for lower states, in the DFT code, 3 runs (299 atoms): 27 to 33 s each on one H200.", "HSE06 relaxations and searches for lower states under strain of the perfect supercell, in the DFT code, 4 runs (300 atoms): 50 to 97 s each on one H200.", "HSE06 relaxations and searches for lower states under strain, in the DFT code, 3 runs (299 atoms): 175 to 193 s each on one H200.", "DD-r²SCAN relaxation and search for lower states of the perfect supercell, in the DFT code (300 atoms): 43 s on one H200.", "DD-r²SCAN relaxation and search for lower states, in the DFT code, 3 runs (299 atoms): 40 to 46 s each on one H200.", "r²SCAN relaxation and search for lower states of the perfect supercell, in the DFT code (300 atoms): 66 s on 16 vCPUs (AMD EPYC).", "r²SCAN relaxation and search for lower states, in the DFT code, 3 runs (299 atoms): 157 to 291 s each on 16 vCPUs (AMD EPYC, Intel Xeon)."]}